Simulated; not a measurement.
{"formula": "Fr3KCd2F9", "space_group": "P-3m1", "property": "magnetocrystalline anisotropy and orbital moments", "method": {"name": "r²SCAN with spin–orbit coupling, by second variation with a local stand-in for r²SCAN's exchange–correlation kernel in the spins' response", "program": "dft", "known_error": "On 20 ferromagnetic metals in our tests, given their measured structures and orders, it had the measured easy direction for 15 and the anisotropy constant within a factor of two for 10, but another order can reverse its sign."}, "notes": ["These values belong to the calculated collinear order, which may well not be the real one, and another order would have others.", "The finest k-mesh has 1,152 points, with 164 empty bands and a smearing of 0.1 eV.", "An element's sites are numbered as they come in the structure.", "The remaining notes are on the crystal's structure and ground state.", "Nearly all the compounds of Fr from which the hull is built are copies of like elements' compounds, so a missing competing phase is likelier than usual.", "Without a U, r²SCAN can turn an insulating oxide or halide with moments into a metal.", "r²SCAN can give a metal moments that are too large, or that the real one lacks, and can choose the wrong order."], "caution": "The crystal's structure or ground state is in some doubt; see the notes after the results.", "structure": {"cell": {"a": 6.511, "c": 8.044}, "sites": [["Fr", "1a", 0, 0, 0], ["Fr", "2d", "1/3", "2/3", 0.3459], ["K", "1b", 0, 0, 0.5], ["Cd", "2d", "1/3", "2/3", 0.8494], ["F", "3e", 0.5, 0, 0], ["F", "6i", 0.179, 0.821, 0.6931]], "relaxed_in": "r²SCAN", "starting_structure": "a guess, made by putting other elements into another crystal's structure, with its cell estimated from like compounds, by learned potentials and a fit to DFT's volumes"}, "values": {"anisotropy_constant_MJ_per_m3": null}, "ground_state": {"method": "r²SCAN", "program": "dft", "energy_above_hull_meV_per_atom": 2, "magnetic_order": "ferromagnetic", "kind_of_order_is_decided_in_this_method": false}, "notes_on_the_results": {"notes": ["None of the figures below is given as a value, since it is an oxide or a halide that comes out as a metal, which is often false and then spoils the anisotropy.", "Spin–orbit coupling is added to the collinear state by second variation. In r²SCAN the spin moments within atomic spheres are Cd 0.11, F1 0.10, F2 0.09 μB.", "The easy axis comes out as c. Spins at right angles to it, along a, cost 0.0017 meV per magnetic atom more, so K = 0.0019 MJ/m³, to within about 0.0004 from the k-points and their smearing.", "Orbital moments within atomic spheres, in second variation, with the spins along c and then along a, and positive where parallel to the atom's spin: Cd 0.015 and 0.015; F1 −0.002 and −0.002 μB.", "The remaining notes are on the crystal's structure and ground state.", "The magnetic order is undecided, since a rougher run with opposed spins, which are slight within the atomic spheres, ended near or below parallel spins and wasn't followed up.", "The ground state's Fermi level lies about 0.2 eV below a gap of about 4.9 eV, with 1 hole between them for every 15 atoms."]}, "run_times": {"this_property": ["r²SCAN single point with force-theorem magnetic anisotropy, 2 runs (15 atoms, 144 k-points, spin-polarised): 1.8 min and 3.2 min (1,152-point k-mesh for the non-self-consistent bands) on 16 vCPUs (Intel Xeon).", "pymatgen, Ewald sums of magnetic dipoles: 2 s on 4 vCPUs (AMD EPYC).", "Together these used 79 vCPU-minutes."]}}